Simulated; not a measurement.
{"material": "P4/nmm BiOF(001) on Fm-3m Cs₂TeCl₆(100)", "family": "junctions of semiconductors and insulators", "design": {"substrate": "Cs2TeCl6", "film": "BiOF", "fit": 1}, "method": "One abrupt interface between two stoichiometric slabs in vacuum, at 0 K, with the film strained to the substrate. Indices are on the axes of each space group's standard setting. Each crystal was relaxed beforehand in r²SCAN+rVV10 in VASP. The learned potential PET-MAD ranked its faces and endings, and with D3 chose the arrangement, and but for magnetic metals and some other magnets set the film's thinning and inner displacements and each slab's far face, which DFT holds as they are. r²SCAN+rVV10 in our DFT code (PAW, 480 eV, dipole correction) relaxed up to 6 Å on each side of the interface, and the same atoms of each slab alone, for up to three pairs of endings. The values are those of the pair with the highest work of separation less the cost of its two cuts, which is the potential's less what the bare slabs gain in DFT. Band edges are those of the unstrained bulk crystals in HSE06, plus any spin–orbit shift, lined up by the atoms' potentials in each slab's middle, and followed to the interface along any field there. The spin–orbit shifts of BiOF are HSE06's own, on that build. They're how far the whole zone's edges move, against the mean potential, when the coupling is turned on. The spin–orbit shifts of Cs₂TeCl₆ are from r²SCAN in VASP.", "check_against_measurements": {"summary": "The valence offsets were compared with published measurements on 103 pairs, whatever face was measured, and the conduction offsets on 40, many of them derived from measured gaps. They were 0.91 and 0.93 eV off (root mean square). Half of the valence offsets were within 0.38 eV, but 19 missed by over 1 eV, and the worst by 3.9 eV. Sorted afterwards, those with a face that is said to be made neutral by a partly filled plane, or with a warning of a field, did no better than predicting no change, and those with a gap of over 6 eV were about 1.2 eV off. The work and the dipole are unchecked. About a fifth of the library was added after this comparison: most of its magnets, ordered alloys and semimetals, every crystal of over 24 atoms, and those with Pr, Nd or a noble gas.", "properties": {"valence offset": {"bar": "missed, with a mean error in a change of 0.92 eV, against a bar of 0.35 and 1.76 for predicting no change", "least_change_taken_as_resolved": "0.95 eV"}, "conduction offset": {"bar": "missed, with a mean error in a change of 0.70 eV, against a bar of 0.35 and 1.42 for predicting no change", "least_change_taken_as_resolved": "0.95 eV"}}}, "known_limit": "Our DFT code often warns that a k-mesh, which is shifted off Γ, lacks the crystal's symmetry. For 107 bulk crystals with that warning, the HSE06 gaps were within 0.1 eV of VASP's. Its effect on the slabs is untested.", "warnings": ["Nothing tests how far the two crystals would react in time, or whether this interface could be grown. Other faces, endings or oxygen contents can give very different values."], "caution": "Some of these results are doubtful; see the notes after them.", "substrate": {"formula": "Cs2TeCl6", "space_group": "Fm-3m", "lattice_lengths_A": [10.383, 10.383, 10.383], "face": "(100)", "cells_in_the_ending": 1, "outer_planes_before_relaxing": "CsCl, TeCl₄ at 2.6 Å (the cut goes through a plane of Cs₂Cl₂, and leaves it partly filled, with CsCl)", "on_the_relaxed_bare_face": "each element's outermost atom lies at a depth of 0.0 Å for Cl, 0.4 Å for Cs and 2.6 Å for Te", "hse06_gap_eV": 3.19, "r2scan_rvv10_gap_without_spin_orbit_coupling_eV": 2.78, "spin_orbit_coupling_included": true, "bare_ionisation_energy_eV": 5.62, "bare_electron_affinity_eV": 2.43}, "film": {"formula": "BiOF", "space_group": "P4/nmm", "lattice_lengths_A": [3.729, 3.729, 6.179], "face": "(001)", "cells_in_the_ending": 1, "outer_planes_before_relaxing": "F, Bi at 0.8 Å, O₂ at 2.1 Å", "on_the_relaxed_bare_face": "each element's outermost atom lies at a depth of 0.0 Å for F, 0.8 Å for Bi and 2.1 Å for O", "note": "The lattice lengths are the unstrained crystal's, and the bare levels the strained film's.", "hse06_gap_eV": 4.09, "r2scan_rvv10_gap_without_spin_orbit_coupling_eV": 3.78, "spin_orbit_coupling_included": true, "bare_ionisation_energy_eV": 7.51, "bare_electron_affinity_eV": 3.43}, "fit": "4 cells of BiOF(001) on 1 of Cs₂TeCl₆(100), with [010] along [011], in 53.9 Å² and 108 atoms; the film is strained by −1.6% and −1.6% in the plane and +2.0% along its normal", "values": {"valence_offset_eV": -1.59, "conduction_offset_eV": -0.7, "work_of_separation_J_per_m2": 0.2, "shortest_distance_across_A": 3.13, "interface_dipole_eV": 0.3, "alignment": "staggered (type II), with the lower conduction edge in BiOF and the higher valence edge in Cs₂TeCl₆"}, "standard_errors": {}, "definitions": {"valence_offset_eV": "The film's valence edge less the substrate's.", "conduction_offset_eV": "The film's conduction edge less the substrate's.", "work_of_separation_J_per_m2": "The energy to part the interface into two relaxed slabs, with the film still strained.", "shortest_distance_across_A": "The shortest distance between an atom of the substrate and one of the film.", "interface_dipole_eV": "How far joining raises the film's levels against the substrate's, from where a common vacuum level puts them."}, "search": ["the learned potential PET-MAD, with D3's dispersion, relaxed 32 placings, and has a work of separation of 0.21 J/m² for this one", "Cs₂TeCl₆ ends, before relaxing and in one cell of its face, in CsCl, TeCl₄ at 2.6 Å (the cut goes through a plane of Cs₂Cl₂, and leaves it partly filled, with CsCl)", "BiOF ends, before relaxing and in one cell of its face, in F, Bi at 0.8 Å, O₂ at 2.1 Å"], "other_endings": [], "bonding": "shortest distance across 3.13 Å (F–Cs, the film's atom first); contacts within 1.17 times their covalent radii and 0.7 Å of both atoms' shortest: F–Cs 3.7 per nm² at 3.13–3.19 Å", "structure": {"cell_A": [[7.342, 0.0, 0.0], [0.0, 7.342, 0.0], [0.0, 0.0, 53.76]], "symbols": "Cs Cl Te Cl Cl Cl Cl Cl Cs Cs Cl Te Cl Cl Cl Cl Cl Cs Cs Cl Te Cl Cl Cl Cl Cl Cs Cs Cl Te Cl Cl Cl Cl Cl Cs F Bi O O Bi F F Bi O O Bi F F Bi O O Bi F F Bi O O Bi F F Bi O O Bi F F Bi O O Bi F F Bi O O Bi F F Bi O O Bi F F Bi O O Bi F F Bi O O Bi F F Bi O O Bi F F Bi O O Bi F", "substrate_atoms": 36, "positions_from_the_learned_potential_A": [[3.67, 0.0, 7.18], [3.66, 3.67, 6.83], [3.67, 3.67, 9.42], [1.88, 5.48, 9.48], [5.47, 1.85, 9.48], [1.87, 1.85, 9.48], [5.47, 5.49, 9.47], [3.68, 3.67, 11.97], [0.0, 3.67, 12.03], [3.67, 7.34, 12.11], [7.34, 7.34, 12.11], [0.0, 0.0, 14.68], [5.54, 1.8, 14.68], [1.8, 5.54, 14.68], [5.54, 5.54, 14.68], [1.8, 1.8, 14.68], [0.0, 0.0, 17.23], [3.67, 0.0, 17.27], [0.0, 3.67, 17.27], [3.67, 3.67, 17.32], [3.67, 3.67, 19.87], [1.87, 5.47, 19.87], [5.47, 1.87, 19.87], [1.87, 1.87, 19.87], [5.47, 5.47, 19.87], [3.67, 3.66, 22.42], [7.34, 3.67, 22.44], [3.67, 0.01, 22.52], [7.33, 0.02, 22.6], [7.34, 0.0, 25.12], [5.53, 1.8, 25.07], [1.79, 5.53, 25.0], [5.53, 5.54, 25.01], [1.79, 1.8, 25.06], [0.04, 7.29, 27.76], [7.33, 3.72, 27.3], [0.02, 6.11, 46.93], [1.64, 0.53, 46.12], [7.21, 0.56, 44.8], [1.71, 6.06, 44.8], [7.2, 6.06, 43.49], [1.74, 0.55, 42.62], [7.25, 6.06, 40.68], [1.74, 0.55, 39.82], [7.25, 0.55, 38.5], [1.74, 6.06, 38.5], [7.25, 6.06, 37.18], [1.75, 0.55, 36.33], [7.25, 6.17, 34.38], [1.69, 0.54, 33.53], [7.24, 0.55, 32.21], [1.74, 6.06, 32.18], [7.23, 5.97, 30.83], [2.02, 0.62, 30.11], [3.69, 6.11, 46.93], [5.32, 0.53, 46.12], [3.54, 0.56, 44.8], [5.38, 6.06, 44.8], [3.53, 6.06, 43.49], [5.41, 0.55, 42.62], [3.58, 6.06, 40.68], [5.42, 0.55, 39.82], [3.58, 0.55, 38.5], [5.42, 6.06, 38.5], [3.58, 6.06, 37.18], [5.42, 0.55, 36.33], [3.58, 5.98, 34.38], [5.45, 0.54, 33.53], [3.57, 0.55, 32.24], [5.4, 6.06, 32.18], [3.56, 6.12, 30.88], [5.14, 0.62, 30.09], [0.02, 2.44, 46.93], [1.64, 4.2, 46.12], [7.21, 4.23, 44.8], [1.71, 2.39, 44.8], [7.2, 2.39, 43.49], [1.74, 4.22, 42.62], [7.25, 2.39, 40.68], [1.74, 4.23, 39.82], [7.25, 4.23, 38.5], [1.74, 2.39, 38.5], [7.25, 2.39, 37.18], [1.75, 4.23, 36.33], [7.25, 2.28, 34.38], [1.78, 4.23, 33.5], [7.24, 4.22, 32.2], [1.74, 2.39, 32.21], [7.24, 2.39, 30.93], [1.46, 4.27, 29.97], [3.69, 2.44, 46.93], [5.32, 4.2, 46.12], [3.54, 4.23, 44.8], [5.38, 2.39, 44.8], [3.53, 2.39, 43.49], [5.41, 4.22, 42.62], [3.58, 2.39, 40.68], [5.42, 4.23, 39.82], [3.58, 4.23, 38.5], [5.42, 2.39, 38.5], [3.58, 2.39, 37.18], [5.42, 4.23, 36.33], [3.58, 2.5, 34.38], [5.36, 4.23, 33.51], [3.57, 4.23, 32.19], [5.41, 2.39, 32.21], [3.57, 2.29, 30.87], [5.72, 4.27, 29.95]], "relaxed_positions_A": [[3.67, 0.0, 7.18], [3.66, 3.67, 6.83], [3.67, 3.67, 9.42], [1.88, 5.48, 9.48], [5.47, 1.85, 9.48], [1.87, 1.85, 9.48], [5.47, 5.49, 9.47], [3.68, 3.67, 11.97], [0.0, 3.67, 12.03], [3.67, 7.34, 12.11], [7.34, 7.34, 12.11], [0.0, 0.0, 14.68], [5.54, 1.8, 14.68], [1.8, 5.54, 14.68], [5.54, 5.54, 14.68], [1.8, 1.8, 14.68], [0.0, 0.0, 17.23], [3.67, 0.0, 17.27], [0.0, 3.67, 17.27], [3.67, 3.67, 17.32], [3.67, 3.67, 19.87], [1.87, 5.47, 19.87], [5.47, 1.87, 19.87], [1.87, 1.87, 19.87], [5.47, 5.47, 19.87], [3.67, 3.67, 22.42], [7.34, 3.67, 22.45], [3.67, 0.01, 22.51], [7.33, 0.02, 22.58], [7.34, 0.0, 25.1], [5.53, 1.81, 25.05], [1.79, 5.54, 25.01], [5.53, 5.54, 25.01], [1.79, 1.81, 25.04], [0.0, 7.32, 27.72], [7.33, 3.72, 27.3], [0.02, 6.11, 46.91], [1.64, 0.52, 46.1], [7.21, 0.55, 44.78], [1.71, 6.06, 44.78], [7.2, 6.06, 43.47], [1.73, 0.55, 42.6], [7.24, 6.06, 40.66], [1.74, 0.55, 39.81], [7.24, 0.55, 38.48], [1.74, 6.06, 38.48], [7.24, 6.06, 37.16], [1.74, 0.55, 36.31], [7.25, 6.15, 34.36], [1.71, 0.54, 33.52], [7.25, 0.55, 32.2], [1.74, 6.06, 32.18], [7.24, 6.0, 30.86], [2.0, 0.6, 30.13], [3.69, 6.11, 46.91], [5.31, 0.52, 46.1], [3.53, 0.55, 44.78], [5.38, 6.06, 44.78], [3.52, 6.06, 43.47], [5.41, 0.55, 42.6], [3.57, 6.06, 40.66], [5.41, 0.55, 39.81], [3.57, 0.55, 38.48], [5.41, 6.06, 38.48], [3.57, 6.06, 37.16], [5.41, 0.55, 36.31], [3.58, 6.0, 34.37], [5.44, 0.54, 33.52], [3.58, 0.55, 32.23], [5.41, 6.06, 32.18], [3.57, 6.13, 30.88], [5.17, 0.6, 30.12], [0.02, 2.44, 46.91], [1.64, 4.19, 46.1], [7.21, 4.22, 44.78], [1.71, 2.38, 44.78], [7.2, 2.39, 43.47], [1.73, 4.22, 42.6], [7.24, 2.39, 40.66], [1.74, 4.22, 39.81], [7.24, 4.22, 38.48], [1.74, 2.39, 38.48], [7.24, 2.39, 37.16], [1.74, 4.22, 36.31], [7.25, 2.3, 34.37], [1.78, 4.22, 33.5], [7.25, 4.22, 32.21], [1.74, 2.39, 32.2], [7.24, 2.4, 30.92], [1.49, 4.24, 29.99], [3.69, 2.44, 46.91], [5.31, 4.19, 46.1], [3.53, 4.22, 44.78], [5.38, 2.38, 44.78], [3.52, 2.39, 43.47], [5.41, 4.22, 42.6], [3.57, 2.39, 40.66], [5.41, 4.22, 39.81], [3.57, 4.22, 38.48], [5.41, 2.39, 38.48], [3.57, 2.39, 37.16], [5.41, 4.22, 36.31], [3.58, 2.46, 34.37], [5.37, 4.22, 33.5], [3.58, 4.23, 32.18], [5.41, 2.39, 32.2], [3.58, 2.31, 30.87], [5.68, 4.24, 29.98]], "largest_force_eV_per_A": 0.041}, "notes_on_the_results": {"warnings": ["Cs₂TeCl₆'s bare levels, and so the dipole, are those of its partly filled plane, and may be far from a real surface's. So may the line-up, where the crystals hardly bond.", "The comparison with measurements had no search of the whole zone, and took every spin–orbit shift from r²SCAN, so it doesn't test how the edges of BiOF are found here."]}, "run_times": ["structure search with the learned potential PET-MAD and D3 (108 atoms): 312 s on 16 vCPUs (AMD EPYC).", "r²SCAN+rVV10 potentials and edges of a bulk crystal in our DFT code, 2 runs (6 to 9 atoms): 4 to 7 s each on 16 vCPUs (AMD EPYC).", "HSE06 band edges of a bulk crystal in our DFT code, 2 runs (6 to 9 atoms): 6 to 10 s each on 16 vCPUs (AMD EPYC).", "r²SCAN+rVV10 relaxation of a slab in our DFT code, 3 runs (36 to 108 atoms): 23 to 114 s each on 16 vCPUs (AMD EPYC).", "r²SCAN+rVV10 single point of a slab in our DFT code, 3 runs (36 to 108 atoms): 20 to 119 s each on 16 vCPUs (AMD EPYC).", "HSE06 band edges of Cs₂TeCl₆, at listed points and over the zone, in our DFT code (9 atoms): 17 s on 16 vCPUs (AMD EPYC).", "HSE06 band edges of BiOF, at listed points and over the zone, in our DFT code (6 atoms): 12 s on 16 vCPUs (AMD EPYC).", "HSE06 band edges of BiOF over the zone, without and with spin–orbit coupling, each started from r²SCAN, in our DFT code (6 atoms): 38 s on 16 vCPUs (Intel Xeon)."]}